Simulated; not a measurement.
{"material": "P6₃/mmc Cr₂AlC(0001) on Pca2₁ HfO₂(210)", "family": "metals on semiconductors and insulators", "design": {"substrate": "HfO2 Pca2_1", "film": "Cr2AlC", "fit": 1}, "method": "One abrupt interface between two stoichiometric slabs in vacuum, at 0 K, with the film strained to the substrate. Indices are on the axes of each space group's standard setting. Each crystal was relaxed beforehand in r²SCAN+rVV10 in VASP. The learned potential PET-MAD ranked its faces and endings, and with D3 chose the arrangement, and but for magnetic metals and some other magnets set the film's thinning and inner displacements and each slab's far face, which DFT holds as they are. r²SCAN+rVV10 in our DFT code (PAW, 480 eV, dipole correction) relaxed up to 6 Å on each side of the interface, and the same atoms of each slab alone, for up to three pairs of endings. The values are those of the pair with the highest work of separation less the cost of its two cuts, which is the potential's less what the bare slabs gain in DFT. Band edges are those of the unstrained bulk crystals in HSE06, plus any spin–orbit shift from r²SCAN in VASP, lined up by the atoms' potentials in each slab's middle, and followed to the interface along any field there.", "check_against_measurements": {"summary": "The barriers were compared with published measurements on 249 pairs, whatever face was measured and with a pair's two barriers related by its measured gap, and were 0.45 eV off for electrons and 0.53 for holes (root mean square), with the largest misses on wide gaps. Their differences between two substrates under one metal beat predicting none, though for electrons only narrowly without the gaps of over 5 eV, but those between two metals on one substrate didn't: they were 0.44 eV off against 0.38, though 70% of those measured at 0.2 eV or more had the right sign. The works were compared with those of 62 pairs, mostly from liquid drops on ceramics or glass and then raised by 28% (the median by which the solid metals' calculated surface energies exceed their liquids' measured surface tensions), and were 0.76 J/m² too high on average, most of all on nitrides, SiC and diamond, and their differences were worse than predicting none (1.04 against 0.54 J/m²). The dipole is unchecked. Where two metals' barriers were calculated to differ by 0.65 eV or more, the measured difference was typically a third of that, so a ranking of metals is the calculation's, and may not hold in real contacts. The 25 electron barriers that were calculated at 0.6 eV or less, with 1.5 eV or more for holes, were 0.5 eV too low on average. About a fifth of the library was added after this comparison: most of its magnets, ordered alloys and semimetals, every crystal of over 24 atoms, and those with Pr, Nd or a noble gas. Eleven electron barriers with those metals, seven of them Cr's, were then 0.77 eV off, or 0.43 without Cr on BN, which was 2.2 eV too low. Three more were stopped unfinished.", "properties": {"electron barrier": {"bar": "missed, with an error in a change of substrate of 0.63 eV, against a bar of 0.40 and 1.31 for predicting no change", "least_change_taken_as_resolved": "0.65 eV"}, "hole barrier": {"bar": "missed, with an error in a change of substrate of 0.80 eV, against a bar of 0.40 and 1.71 for predicting no change", "least_change_taken_as_resolved": "0.8 eV"}}, "failed": {"a barrier's change between two metals on one substrate": "an error of 0.44 eV, against a bar of 0.40 and 0.38 for predicting no change", "work of separation": "an error in a change of 1.04 J/m², against a bar of 0.45 and 0.54 for predicting no change"}}, "known_limit": "Against measurements of liquid metals on crystals with a gap, this method's works of separation did worse than predicting no change. They are those of ideal, clean faces, and can be many times the measured ones, above all on diamond, SiC and nitrides.", "warnings": ["Nothing tests whether the two crystals would react, or whether this interface could be grown. Other faces, endings or oxygen contents can give very different values."], "substrate": {"formula": "HfO2", "space_group": "Pca2_1", "lattice_lengths_A": [5.223, 5.015, 5.037], "face": "(210)", "cells_in_the_ending": 1, "outer_planes_before_relaxing": "HfO, HfO at 0.3 Å, O₃ at 0.7 Å, O₂ at 1.1 Å", "hse06_gap_eV": 6.04, "r2scan_rvv10_gap_without_spin_orbit_coupling_eV": 4.95, "spin_orbit_coupling_included": true, "bare_ionisation_energy_eV": 7.77, "bare_electron_affinity_eV": 1.73}, "film": {"formula": "Cr2AlC", "space_group": "P6_3/mmc", "lattice_lengths_A": [2.824, 2.824, 12.603], "face": "(0001)", "cells_in_the_ending": 1, "outer_planes_before_relaxing": "Cr, C at 1.1 Å, Cr at 2.1 Å", "note": "The lattice lengths are the unstrained crystal's, and the bare levels the strained film's.", "bare_work_function_eV": 4.68}, "fit": "8 cells of Cr₂AlC(0001) on 1 of HfO₂(210), with [1-100] along [001], in 57.0 Å² and 160 atoms; the film is strained by +3.0% and +0.1% in the plane and −1.3% along its normal", "values": {"electron_barrier_eV": 1.7, "hole_barrier_eV": 4.34, "work_of_separation_J_per_m2": 1.82, "shortest_distance_across_A": 2.05, "interface_dipole_eV": 1.26}, "standard_errors": {}, "definitions": {"electron_barrier_eV": "The substrate's conduction edge less the Fermi level.", "hole_barrier_eV": "The Fermi level less the substrate's valence edge.", "work_of_separation_J_per_m2": "The energy to part the interface into two relaxed slabs, with the film still strained.", "shortest_distance_across_A": "The shortest distance between an atom of the substrate and one of the film.", "interface_dipole_eV": "How far joining raises the film's levels against the substrate's, from where a common vacuum level puts them."}, "search": ["the learned potential PET-MAD, with D3's dispersion, relaxed 32 placings of 2 pairs of endings, and has a work of separation of 1.88 J/m² for this one", "HfO₂ ends, before relaxing and in one cell of its face, in HfO, HfO at 0.3 Å, O₃ at 0.7 Å, O₂ at 1.1 Å", "Cr₂AlC ends, before relaxing and in one cell of its face, in Cr, C at 1.1 Å, Cr at 2.1 Å"], "other_endings": ["in the same DFT with Cr₂AlC ending in Al, Cr at 2.1 Å, which ranks 0.27 J/m² behind: electron barrier 2.07 eV, hole barrier 3.97 eV, dipole +0.73 eV and work of separation 1.48 J/m² (its joined cell's furthest atom, of O, moved 0.81 Å)"], "bonding": "shortest distance across 2.05 Å (Cr–O, the film's atom first); contacts within 1.17 times their covalent radii and 0.7 Å of both atoms' shortest: Cr–O 12.3 per nm² at 2.05–2.39 Å, Cr–Hf 10.5 per nm² at 2.57–3.53 Å", "structure": {"cell_A": [[5.037, 0.0, 0.0], [0.0, 11.308, 0.0], [0.0, 0.0, 43.2]], "symbols": "O Hf Hf O O O O O O Hf Hf O O Hf Hf O O O O O O Hf Hf O O Hf Hf O O O O O O Hf Hf O O Hf Hf O O O O O O Hf Hf O O Hf Hf O O O O O O Hf Hf O O Hf Hf O O O O O O Hf Hf O O Hf Hf O O O O O O Hf Hf O O Hf Hf O O O O O O Hf Hf O Al Cr C Cr Al Cr C Cr Al Cr C Cr Al Cr C Cr Al Cr C Cr Al Cr C Cr Al Cr C Cr Al Cr C Cr Al Cr C Cr Al Cr C Cr Al Cr C Cr Al Cr C Cr Al Cr C Cr Al Cr C Cr Al Cr C Cr Al Cr C Cr", "substrate_atoms": 96, "positions_from_the_learned_potential_A": [[0.89, 6.33, 6.55], [2.06, 5.0, 7.38], [0.14, 10.59, 7.22], [1.14, 0.82, 6.55], [1.35, 8.99, 7.34], [3.92, 8.88, 7.49], [0.92, 3.38, 7.52], [3.43, 3.36, 7.6], [3.42, 0.03, 7.91], [2.26, 1.74, 7.94], [0.12, 7.4, 8.06], [3.45, 6.15, 8.27], [0.9, 10.84, 9.03], [2.62, 9.5, 8.93], [4.83, 3.63, 9.22], [0.98, 5.5, 9.07], [1.15, 2.04, 9.64], [3.68, 1.97, 9.84], [1.32, 8.01, 9.77], [3.85, 7.97, 9.95], [3.19, 4.41, 10.26], [2.59, 6.34, 10.29], [4.98, 0.49, 10.61], [3.27, 10.61, 10.57], [0.64, 3.85, 11.28], [2.44, 2.75, 11.35], [0.01, 8.21, 11.63], [0.72, 10.09, 11.64], [1.26, 6.49, 11.95], [3.78, 6.42, 12.09], [1.26, 1.2, 12.14], [3.78, 1.12, 12.28], [3.21, 8.82, 12.56], [2.52, 10.73, 12.58], [0.0, 4.92, 12.88], [3.21, 3.81, 12.89], [0.69, 8.25, 13.65], [2.52, 7.14, 13.66], [0.0, 1.33, 13.96], [0.69, 3.24, 13.99], [1.26, 10.94, 14.27], [3.78, 10.86, 14.41], [1.26, 5.64, 14.45], [3.78, 5.57, 14.59], [3.21, 1.96, 14.87], [2.52, 3.87, 14.9], [0.0, 9.37, 15.2], [3.21, 8.26, 15.21], [0.69, 1.39, 15.97], [2.52, 0.28, 15.97], [0.0, 5.78, 16.28], [0.69, 7.69, 16.3], [1.26, 4.08, 16.58], [3.78, 4.0, 16.72], [1.26, 10.09, 16.77], [3.78, 10.02, 16.91], [3.21, 6.41, 17.19], [2.52, 8.32, 17.21], [0.0, 2.51, 17.52], [3.21, 1.4, 17.52], [0.69, 5.84, 18.28], [2.52, 4.73, 18.29], [0.0, 10.23, 18.59], [0.69, 0.83, 18.62], [1.26, 8.53, 18.9], [3.78, 8.45, 19.04], [1.26, 3.23, 19.09], [3.77, 3.18, 19.27], [3.24, 10.86, 19.52], [2.53, 1.43, 19.49], [5.01, 6.94, 19.81], [3.21, 5.81, 19.91], [0.75, 10.34, 20.62], [2.5, 9.19, 20.56], [0.04, 3.32, 20.87], [0.68, 5.24, 21.0], [1.32, 1.65, 21.24], [3.81, 1.62, 21.35], [1.23, 7.66, 21.4], [3.76, 7.69, 21.53], [3.39, 4.07, 22.13], [2.45, 6.0, 21.86], [0.05, 0.14, 22.2], [3.38, 10.24, 22.11], [0.76, 3.34, 22.91], [2.54, 2.25, 22.95], [4.97, 7.82, 23.24], [0.83, 9.65, 23.19], [1.07, 6.16, 23.69], [3.57, 6.3, 23.53], [1.28, 0.77, 23.78], [3.79, 0.84, 23.85], [3.63, 8.78, 24.61], [2.55, 10.45, 23.95], [4.68, 4.67, 23.86], [3.03, 3.32, 24.72], [2.92, 5.94, 36.65], [3.77, 7.35, 34.49], [4.62, 5.94, 33.45], [2.94, 5.94, 32.39], [3.78, 7.33, 30.32], [2.93, 5.96, 28.19], [4.58, 5.95, 27.11], [3.81, 7.52, 26.17], [2.92, 8.77, 36.65], [3.77, 10.18, 34.49], [4.62, 8.76, 33.45], [2.94, 8.76, 32.39], [3.78, 10.2, 30.32], [2.92, 8.75, 28.3], [4.66, 8.74, 27.35], [3.74, 10.03, 26.26], [0.41, 7.36, 36.65], [1.25, 8.76, 34.49], [2.1, 7.35, 33.45], [0.42, 7.35, 32.39], [1.27, 8.77, 30.32], [0.43, 7.28, 28.27], [2.09, 7.36, 27.15], [1.23, 8.79, 26.27], [2.92, 0.29, 36.65], [3.77, 1.7, 34.49], [4.62, 0.28, 33.45], [2.94, 0.28, 32.39], [3.81, 1.7, 30.3], [2.99, 0.33, 28.19], [4.6, 0.27, 27.04], [3.71, 1.74, 25.99], [0.41, 10.18, 36.65], [1.25, 0.28, 34.49], [2.1, 10.18, 33.45], [0.42, 10.18, 32.39], [1.28, 0.31, 30.31], [0.41, 10.26, 28.26], [2.08, 10.22, 27.24], [1.29, 0.3, 26.13], [2.92, 3.12, 36.65], [3.77, 4.52, 34.49], [4.62, 3.11, 33.45], [2.94, 3.11, 32.39], [3.79, 4.53, 30.3], [2.95, 3.1, 28.24], [4.68, 3.06, 27.13], [3.75, 4.41, 26.26], [0.41, 1.7, 36.65], [1.25, 3.11, 34.49], [2.1, 1.7, 33.45], [0.42, 1.7, 32.39], [1.27, 3.1, 30.29], [0.43, 1.68, 28.15], [2.14, 1.72, 27.12], [1.4, 3.21, 26.12], [0.41, 4.53, 36.65], [1.25, 5.94, 34.49], [2.1, 4.52, 33.45], [0.42, 4.52, 32.39], [1.29, 5.92, 30.32], [0.42, 4.54, 28.22], [2.02, 4.61, 27.17], [1.11, 6.03, 26.04]], "relaxed_positions_A": [[0.89, 6.33, 6.55], [2.06, 5.0, 7.38], [0.14, 10.59, 7.22], [1.14, 0.82, 6.55], [1.35, 8.99, 7.34], [3.92, 8.88, 7.49], [0.92, 3.38, 7.52], [3.43, 3.36, 7.6], [3.42, 0.03, 7.91], [2.26, 1.74, 7.94], [0.12, 7.4, 8.06], [3.45, 6.15, 8.27], [0.9, 10.84, 9.03], [2.62, 9.5, 8.93], [4.83, 3.63, 9.22], [0.98, 5.5, 9.07], [1.15, 2.04, 9.64], [3.68, 1.97, 9.84], [1.32, 8.01, 9.77], [3.85, 7.97, 9.95], [3.19, 4.41, 10.26], [2.59, 6.34, 10.29], [4.98, 0.49, 10.61], [3.27, 10.61, 10.57], [0.64, 3.85, 11.28], [2.44, 2.75, 11.35], [0.01, 8.21, 11.63], [0.72, 10.09, 11.64], [1.26, 6.49, 11.95], [3.78, 6.42, 12.09], [1.26, 1.2, 12.14], [3.78, 1.12, 12.28], [3.21, 8.82, 12.56], [2.52, 10.73, 12.58], [0.0, 4.92, 12.88], [3.21, 3.81, 12.89], [0.69, 8.25, 13.65], [2.52, 7.14, 13.66], [0.0, 1.33, 13.96], [0.69, 3.24, 13.99], [1.26, 10.94, 14.27], [3.78, 10.86, 14.41], [1.26, 5.64, 14.45], [3.78, 5.57, 14.59], [3.21, 1.96, 14.87], [2.52, 3.87, 14.9], [0.0, 9.37, 15.2], [3.21, 8.26, 15.21], [0.69, 1.39, 15.97], [2.52, 0.28, 15.97], [0.0, 5.78, 16.28], [0.69, 7.69, 16.3], [1.26, 4.08, 16.58], [3.78, 4.0, 16.72], [1.26, 10.09, 16.77], [3.78, 10.02, 16.91], [3.21, 6.41, 17.19], [2.52, 8.32, 17.21], [0.0, 2.51, 17.52], [3.21, 1.4, 17.52], [0.69, 5.84, 18.28], [2.52, 4.73, 18.29], [0.0, 10.23, 18.59], [0.69, 0.83, 18.62], [1.26, 8.53, 18.9], [3.78, 8.45, 19.04], [1.26, 3.23, 19.09], [3.77, 3.18, 19.24], [3.21, 10.85, 19.48], [2.54, 1.44, 19.53], [5.02, 6.95, 19.85], [3.19, 5.81, 19.89], [0.73, 10.33, 20.58], [2.5, 9.19, 20.59], [0.03, 3.31, 20.89], [0.66, 5.24, 20.99], [1.33, 1.64, 21.24], [3.82, 1.61, 21.31], [1.25, 7.65, 21.39], [3.78, 7.68, 21.51], [3.38, 4.06, 22.09], [2.46, 5.99, 21.87], [0.05, 0.14, 22.22], [3.39, 10.22, 22.1], [0.75, 3.32, 22.9], [2.55, 2.27, 23.0], [4.98, 7.83, 23.27], [0.87, 9.65, 23.12], [1.1, 6.17, 23.7], [3.6, 6.28, 23.5], [1.29, 0.78, 23.82], [3.8, 0.8, 23.75], [3.76, 8.86, 24.6], [2.55, 10.45, 23.96], [4.72, 4.67, 23.9], [3.05, 3.38, 24.71], [2.92, 6.08, 36.69], [3.77, 7.48, 34.54], [4.62, 6.07, 33.5], [2.94, 6.07, 32.43], [3.79, 7.45, 30.37], [2.92, 6.07, 28.22], [4.58, 6.08, 27.12], [3.77, 7.63, 26.24], [2.92, 8.9, 36.69], [3.77, 10.31, 34.54], [4.62, 8.9, 33.5], [2.94, 8.9, 32.43], [3.79, 10.33, 30.38], [2.94, 8.88, 28.37], [4.65, 8.87, 27.41], [3.77, 10.16, 26.3], [0.4, 7.49, 36.69], [1.25, 8.9, 34.54], [2.1, 7.48, 33.5], [0.42, 7.48, 32.43], [1.25, 8.9, 30.38], [0.42, 7.41, 28.31], [2.09, 7.48, 27.21], [1.24, 8.94, 26.36], [2.92, 0.42, 36.69], [3.77, 1.83, 34.54], [4.62, 0.42, 33.5], [2.94, 0.42, 32.43], [3.82, 1.82, 30.36], [2.97, 0.44, 28.27], [4.59, 0.42, 27.08], [3.75, 1.91, 26.19], [0.4, 10.32, 36.69], [1.25, 0.42, 34.54], [2.1, 10.31, 33.5], [0.42, 10.31, 32.43], [1.3, 0.44, 30.37], [0.4, 10.39, 28.32], [2.11, 10.33, 27.31], [1.29, 0.39, 26.17], [2.92, 3.25, 36.69], [3.77, 4.66, 34.54], [4.62, 3.24, 33.5], [2.94, 3.24, 32.43], [3.8, 4.68, 30.36], [2.95, 3.23, 28.33], [4.69, 3.23, 27.24], [3.74, 4.53, 26.27], [0.4, 1.84, 36.69], [1.25, 3.24, 34.54], [2.1, 1.83, 33.5], [0.42, 1.83, 32.43], [1.26, 3.24, 30.35], [0.44, 1.8, 28.23], [2.12, 1.82, 27.22], [1.38, 3.28, 26.21], [0.4, 4.66, 36.69], [1.25, 6.07, 34.54], [2.1, 4.66, 33.5], [0.42, 4.66, 32.43], [1.3, 6.05, 30.37], [0.41, 4.69, 28.27], [2.04, 4.7, 27.23], [1.17, 6.12, 26.09]], "largest_force_eV_per_A": 0.074}, "run_times": ["structure search with the learned potential PET-MAD and D3 (160 atoms): 518 s on 16 vCPUs (AMD EPYC).", "r²SCAN+rVV10 potentials and edges of a bulk crystal in our DFT code (12 atoms): 10 s on 16 vCPUs (Intel Xeon).", "HSE06 band edges of a bulk crystal in our DFT code (12 atoms): 11 s on 16 vCPUs (AMD EPYC).", "r²SCAN+rVV10 relaxation of a slab in our DFT code, 5 runs (64 to 160 atoms): 37 to 2,020 s each on 16 vCPUs (AMD EPYC, Intel Xeon).", "r²SCAN+rVV10 single point of a slab in our DFT code, 5 runs (64 to 160 atoms): 55 to 524 s each on 16 vCPUs (AMD EPYC, Intel Xeon)."]}